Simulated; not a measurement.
{"property": "segregation of a dopant, solute or vacancy to a planar fault", "host": "Ru", "host_structure": "hcp", "fault": "I2 stacking fault on (0 0 0 1)", "guest": "interstitial C", "series": ["Interstitials at the I2 stacking fault on (0 0 0 1) in hcp Ru"], "definition": "A segregation energy is that of the cell with the guest at a site, less that with it at the reference, 12.8 Å from the fault's middle. A negative one means that the fault binds the guest.", "method": "r²SCAN, with plane waves and PAW, in a fixed periodic cell of 144 sites, in which the faults lie 26 Å apart and the guest 9.4 Å from its images. The learned potential PET-MAD, which knows no charge, relaxed 13 starts, in the empty spheres near the fault and far from it. r²SCAN relaxed every atom from 4 starts, among them the potential's lowest forms, keeping each start's symmetry. The plane waves faded out smoothly about a cutoff of 450 eV, with Gaussian smearing of 0.2 eV, and energies are taken to zero width. It was relaxed on 4×4×1 k-points, and its energy is on 7×7×2. The DFT code's search for lower electronic states ran on each final structure, on the coarser mesh, and included magnetic ones. PBEsol and RPBE repeated the main sites as single points on r²SCAN's structures, at 390 and 390 eV. The structures were scaled by 0.996 for PBEsol and 1.011 for RPBE, which brings the pure host to that functional's own volume. There is no spin–orbit coupling, and no vibration or temperature. Neighbours are listed out to 3.22 Å, or to 1.22 times the nearest one's distance if that is more.", "known_errors": "These segregation energies haven't been checked against measurements. Wider or longer cells, or denser k-meshes, moved the energies of ten substitutional solutes in nonmagnetic elemental metals by 0.005 eV (5%) on average, and at most by 0.02. Larger cells weren't tried in compounds. A search with three times the starts and no symmetry changed one of 13 cases drawn at random, none of them an interstitial, by over 0.01 eV. That was Ni in TiN, by 0.06, which can leave its site in several directions. A metal's expansion is an estimate, corrected by the finer mesh's stress and a guessed stiffness, and can differ by 0.05 Å from its relaxed structure's.", "segregation_energy_on_the_lowest_site_found_in_the_fault's_own_layers_eV": {"r2SCAN": -1.716, "PBEsol": -1.66, "RPBE": -1.54}, "agreement": "The methods agree on the sign. They span 0.176, or 11% of their mean size.", "sites": [{"height_ang": 0.0, "segregation_energy_eV": {"r2SCAN": -1.716, "PBEsol": -1.66, "RPBE": -1.54}, "r2SCAN": {"neighbours_ang": "2 Ru at 2.025, 4 Ru at 2.032", "bader_charge_e": -0.91, "segregation_on_the_coarser_mesh_eV": -1.695}}, {"height_ang": -2.02, "segregation_energy_eV": {"r2SCAN": -0.949}, "r2SCAN": {"neighbours_ang": "3 Ru at 1.969, 2 Ru at 2.061, 1 Ru at 2.067, 1 Ru at 3.193", "bader_charge_e": -0.9, "segregation_on_the_coarser_mesh_eV": -0.928}}, {"height_ang": -4.32, "segregation_energy_eV": {"r2SCAN": 0.026}, "r2SCAN": {"neighbours_ang": "6 Ru at 1.996", "bader_charge_e": -0.9, "segregation_on_the_coarser_mesh_eV": 0.043}}, {"height_ang": -12.83, "role": "the reference", "stands_at_eV": 0.0, "r2SCAN": {"neighbours_ang": "6 Ru at 1.999", "bader_charge_e": -0.9}}], "relaxation_volume_at_the_reference_from_the_cell's_pressure_r2SCAN_ang3": 8.0, "clean_fault_r2SCAN": {"energy_mJ_per_m2": 661, "expansion_along_the_normal_ang": 0.08, "volume_for_each_site_ang3": 13.54}, "perfect_crystal_r2SCAN": {"space_group": "P6_3/mmc (194)", "unstrained_cell_to_which_the_indices_refer": {"a_ang": 2.704, "b_ang": 2.704, "c_ang": 4.263, "alpha": 90.0, "beta": 90.0, "gamma": 120.0}, "bulk_modulus_at_fixed_shape_and_sites_GPa": 338}, "structures_r2SCAN": {"about": "The atoms are those nearest the guest, in Å from it, with z along the fault's normal.", "cell_ang": [[8.113, -4.684, 0.0], [0.0, 9.368, 0.0], [-1.352, -0.781, 25.654]], "at_a_height_of_0.0_ang": ["C 0.000 0.000 0.000", "Ru 1.433 0.827 -1.167", "Ru -1.433 -0.827 1.167", "Ru -0.007 -1.665 -1.165", "Ru 1.446 -0.827 1.165", "Ru -1.446 0.827 -1.165", "Ru 0.007 1.665 1.165", "Ru 0.001 0.001 -3.290", "Ru -0.001 -0.001 3.290", "Ru 0.008 -3.157 1.133", "Ru 2.730 -1.585 -1.133", "Ru -2.730 1.585 1.133", "Ru -0.008 3.157 -1.133", "Ru 2.747 1.586 1.133", "Ru -2.747 -1.586 -1.133", "Ru 1.359 2.342 3.259", "Ru 2.708 0.006 3.259", "Ru -1.359 -2.342 -3.259", "Ru 1.362 -2.341 -3.258", "Ru 1.347 -2.350 3.258", "Ru -2.708 -0.006 -3.259", "Ru -1.347 2.350 -3.258", "Ru -1.362 2.341 3.258", "Ru 1.351 2.352 -3.260", "Ru 2.712 -0.006 -3.260", "Ru -1.351 -2.352 3.260", "Ru -2.712 0.006 3.260", "Ru 2.695 3.105 -1.114", "Ru -4.036 -0.782 1.114", "Ru 4.036 0.782 -1.114"], "at_the_reference": ["C 0.000 0.000 0.000", "Ru -1.439 0.832 1.109", "Ru -0.001 1.662 -1.109", "Ru 0.001 -1.662 1.109", "Ru 1.439 -0.832 -1.109", "Ru -1.443 -0.833 -1.107", "Ru 1.443 0.833 1.107", "Ru -2.732 -1.577 1.089", "Ru 2.732 1.577 -1.089", "Ru 2.737 -1.577 1.089", "Ru -0.003 -3.159 -1.089", "Ru 0.003 3.159 1.089", "Ru -2.737 1.577 -1.089", "Ru 0.001 1.572 3.219", "Ru 1.362 -0.785 3.219", "Ru -0.001 -1.572 -3.219", "Ru -1.362 0.785 -3.219", "Ru -1.359 -0.785 3.221", "Ru 1.359 0.785 -3.221", "Ru 4.050 -0.789 -1.068", "Ru -1.342 -3.902 1.068", "Ru 1.342 3.902 -1.068", "Ru -4.050 0.789 1.068", "Ru -2.705 3.116 1.068", "Ru -1.346 3.901 -1.068", "Ru 1.346 -3.901 1.068", "Ru 2.705 -3.116 -1.068", "Ru 0.001 -3.139 3.234", "Ru 2.718 -1.571 -3.234", "Ru -2.718 1.571 3.234"]}, "run_times": ["r²SCAN relaxation of the perfect crystal, in the DFT code (2 atoms): 19 s on 8 vCPUs (AMD EPYC).", "r²SCAN relaxation of a fault, with single points of it and of the perfect crystal, in the DFT code (12 atoms): 246 s on 16 vCPUs (AMD EPYC).", "a search of a guest's sites and forms on the learned potential PET-MAD (144 atoms): 45 s on 16 vCPUs (Intel Xeon).", "r²SCAN runs of the wide cell without a guest, in the DFT code, 2 runs (144 atoms): 134 to 395 s each on 16 vCPUs (AMD EPYC).", "r²SCAN relaxation and single point of a guest at one site, in the DFT code, 4 runs (145 atoms): 1,577 to 2,534 s each on 16 vCPUs (AMD EPYC).", "PBEsol search for the perfect crystal's volume, in the DFT code (2 atoms): 7 s on 8 vCPUs (AMD EPYC).", "PBEsol single points on r²SCAN's structures, in the DFT code, 2 runs (145 atoms): 636 to 934 s each on 16 vCPUs (AMD EPYC).", "RPBE search for the perfect crystal's volume, in the DFT code (2 atoms): 9 s on 8 vCPUs (AMD EPYC).", "RPBE single points on r²SCAN's structures, in the DFT code, 2 runs (145 atoms): 572 to 693 s each on 16 vCPUs (AMD EPYC)."]}